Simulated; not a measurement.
{"property": "segregation of a dopant, solute or vacancy to a planar fault", "host": "Au", "host_structure": "fcc", "fault": "top of the slip by 1/6[1 1 -2] on (1 1 1)", "guest": "Ti on a site of Au", "series": ["Guests on sites of Au at the top of the slip by 1/6[1 1 -2] on (1 1 1) in fcc Au"], "definition": "A segregation energy is that of the cell with the guest at a site, less that with it at the reference, 10.8 Å from the fault's middle. A negative one means that the fault binds the guest. The crystal has slipped by 0.55 of the vector, where its energy is highest, so a negative one lowers the barrier to slip.", "method": "r²SCAN, with plane waves and PAW, in a fixed periodic cell of 108 sites, in which the faults lie 22 Å apart and the guest 10.1 Å from its images. The learned potential PET-MAD, which knows no charge, relaxed 15 starts, with the guest or its neighbours pushed off each site. r²SCAN relaxed every atom, from each ideal site, keeping each start's symmetry, with each atomic plane's centre held sideways. The plane waves faded out smoothly about a cutoff of 420 eV, with Gaussian smearing of 0.2 eV, and energies are taken to zero width. It was relaxed on 4×4×1 k-points, and its energy is on 6×6×2. The DFT code's search for lower electronic states ran on each final structure, on the coarser mesh, and included magnetic ones. PBEsol and RPBE repeated the main sites as single points on r²SCAN's structures, at 330 and 330 eV. The structures were scaled by 0.990 for PBEsol and 1.018 for RPBE, which brings the pure host to that functional's own volume. There is no spin–orbit coupling, and no vibration or temperature. Neighbours are listed out to 3.56 Å, or to 1.22 times the nearest one's distance if that is more.", "known_errors": "These segregation energies haven't been checked against measurements. Wider or longer cells, or denser k-meshes, moved the energies of ten substitutional solutes in nonmagnetic elemental metals by 0.005 eV (5%) on average, and at most by 0.02. Larger cells weren't tried in compounds. A search with three times the starts and no symmetry changed one of 13 cases drawn at random, none of them an interstitial, by over 0.01 eV. That was Ni in TiN, by 0.06, which can leave its site in several directions. A metal's expansion is an estimate, corrected by the finer mesh's stress and a guessed stiffness, and can differ by 0.05 Å from its relaxed structure's.", "segregation_energy_on_the_site_nearest_the_fault's_middle_eV": {"r2SCAN": 0.1, "PBEsol": 0.112, "RPBE": 0.097}, "agreement": "The methods agree on the sign. They span 0.015, or 15% of their mean size.", "lowest_site_near_the_fault": {"height_ang": -6.0, "segregation_energy_eV": {"r2SCAN": 0.008, "PBEsol": 0.006, "RPBE": 0.007}}, "sites": [{"height_ang": -1.23, "segregation_energy_eV": {"r2SCAN": 0.1, "PBEsol": 0.112, "RPBE": 0.097}, "r2SCAN": {"without_the_guest": {"neighbours_ang": "2 Au at 2.857, 6 Au at 2.916, 3 Au at 2.924, 1 Au at 3.462", "bader_charge_e": 0.0}, "neighbours_ang": "2 Au at 2.798, 2 Au at 2.855, 5 Au at 2.877, 2 Au at 2.882, 1 Au at 3.461", "move_off_the_site_ang": 0.01, "bader_charge_e": 1.6, "moment_muB": 0.77, "segregation_on_the_coarser_mesh_eV": 0.075}}, {"height_ang": -3.62, "segregation_energy_eV": {"r2SCAN": 0.015, "PBEsol": 0.014, "RPBE": 0.013}, "r2SCAN": {"without_the_guest": {"neighbours_ang": "9 Au at 2.916, 3 Au at 2.924", "bader_charge_e": 0.0}, "neighbours_ang": "8 Au at 2.871, 4 Au at 2.875", "move_off_the_site_ang": 0.01, "bader_charge_e": 1.6, "moment_muB": 0.72, "segregation_on_the_coarser_mesh_eV": -0.001}}, {"height_ang": -6.0, "segregation_energy_eV": {"r2SCAN": 0.008, "PBEsol": 0.006, "RPBE": 0.007}, "r2SCAN": {"without_the_guest": {"neighbours_ang": "12 Au at 2.916", "bader_charge_e": 0.0}, "neighbours_ang": "6 Au at 2.869, 6 Au at 2.872", "move_off_the_site_ang": 0.0, "bader_charge_e": 1.6, "moment_muB": 0.71, "segregation_on_the_coarser_mesh_eV": 0.006}}, {"height_ang": -8.38, "segregation_energy_eV": {"r2SCAN": 0.003}, "r2SCAN": {"without_the_guest": {"neighbours_ang": "12 Au at 2.916", "bader_charge_e": 0.0}, "neighbours_ang": "8 Au at 2.870, 4 Au at 2.872", "move_off_the_site_ang": 0.0, "bader_charge_e": 1.6, "moment_muB": 0.7, "segregation_on_the_coarser_mesh_eV": 0.0}}, {"height_ang": -10.76, "role": "the reference", "stands_at_eV": 0.0, "r2SCAN": {"without_the_guest": {"neighbours_ang": "12 Au at 2.917", "bader_charge_e": 0.0}, "neighbours_ang": "8 Au at 2.869, 4 Au at 2.873", "move_off_the_site_ang": 0.0, "bader_charge_e": 1.6, "moment_muB": 0.7}}], "change_in_the_fault's_energy_for_each_percent_of_those_sites_mJ_per_m2": {"about": "It's an estimate for dilute guests spread at random, with no segregation. One part sums the energies on the 6 atomic planes of Au nearest the fault, and is uncertain by about 0.7, from the reference alone. The other is from the fault's own stress, as each per cent changes the lattice by −0.026%, taken as alike along all axes.", "r2SCAN": 4.7, "its_parts": {"from_the_sites": 5.3, "from_the_lattice": -0.6}}, "relaxation_volume_at_the_reference_from_the_cell's_pressure_r2SCAN_ang3": -1.4, "clean_fault_r2SCAN": {"energy_mJ_per_m2": 76.1, "expansion_along_the_normal_ang": 0.09, "volume_for_each_site_ang3": 17.62}, "perfect_crystal_r2SCAN": {"space_group": "Fm-3m (225)", "unstrained_cell_to_which_the_indices_refer": {"a_ang": 4.124, "b_ang": 4.124, "c_ang": 4.124, "alpha": 90.0, "beta": 90.0, "gamma": 90.0}, "bulk_modulus_at_fixed_shape_and_sites_GPa": 154}, "structures_r2SCAN": {"about": "The atoms are those nearest the guest, in Å from it, with z along the fault's normal.", "cell_ang": [[8.749, -5.051, 0.0], [0.0, 10.103, 0.0], [0.802, 0.463, 21.524]], "at_a_height_of_-1.23_ang": ["Ti 0.000 0.000 0.000", "Au 0.778 -1.214 2.398", "Au -0.663 1.281 2.398", "Au 1.418 2.477 0.001", "Au 2.855 -0.011 0.001", "Au -1.432 -2.493 -0.002", "Au -2.875 0.007 -0.002", "Au -1.443 -0.833 -2.347", "Au 1.426 -2.501 -0.014", "Au -1.453 2.486 -0.014", "Au 1.428 -0.836 -2.360", "Au -0.010 1.655 -2.360", "Au -2.120 -1.224 2.447", "Au 2.244 1.296 2.451", "Au 2.924 1.688 -2.405", "Au -0.011 -3.394 -2.406", "Au -2.945 1.687 -2.406", "Au -0.666 -3.758 2.452", "Au -3.587 1.302 2.452", "Au 3.715 -1.230 2.455", "Au 0.792 3.832 2.455", "Au -0.661 -0.381 4.829", "Au 2.250 -3.750 2.438", "Au -2.123 3.824 2.438", "Au 4.364 2.520 -0.003", "Au -0.014 5.039 -0.004", "Au 4.357 -2.532 -0.004", "Au 1.446 0.835 -4.767", "Au 2.899 -3.374 -2.394", "Au -1.473 4.198 -2.394"], "at_the_reference": ["Ti 0.000 0.000 0.000", "Au 1.434 0.828 2.340", "Au -1.434 -0.828 -2.340", "Au -0.001 -1.660 2.342", "Au 1.438 -0.829 -2.342", "Au 1.435 -2.486 0.000", "Au -1.438 0.829 2.342", "Au 0.001 1.660 -2.342", "Au -1.435 2.486 0.000", "Au 1.437 2.488 -0.001", "Au 2.873 0.000 -0.001", "Au -1.437 -2.488 0.001", "Au -2.873 0.000 0.001", "Au -0.001 -3.392 -2.395", "Au 2.938 -1.695 2.395", "Au -2.938 1.695 -2.395", "Au 0.001 3.392 2.395", "Au 2.937 1.696 -2.397", "Au -2.937 -1.696 2.397", "Au 1.456 -0.842 4.750", "Au 0.001 -1.682 -4.750", "Au -0.001 1.682 4.750", "Au -1.456 0.842 -4.750", "Au 2.906 3.365 2.374", "Au -4.367 -0.835 -2.374", "Au 4.367 0.835 2.374", "Au -2.906 -3.365 -2.374", "Au 1.455 0.840 -4.752", "Au -1.455 -0.840 4.752", "Au 1.461 -4.200 2.376"]}, "run_times": ["r²SCAN relaxation of the perfect crystal, in the DFT code (1 atoms): 12 s on 8 vCPUs (AMD EPYC).", "r²SCAN single points of the perfect crystal, in the DFT code (9 atoms): 137 s on 8 vCPUs (AMD EPYC).", "r²SCAN relaxations and single points along a slip, in the DFT code, 2 runs (9 atoms): 99 to 1,285 s each on 16 vCPUs (AMD EPYC).", "a search of a guest's sites and forms on the learned potential PET-MAD (108 atoms): 32 s on 16 vCPUs (Intel Xeon).", "r²SCAN runs of the wide cell without a guest, in the DFT code, 2 runs (108 atoms): 121 to 742 s each on 16 vCPUs (AMD EPYC, AMD EPYC 9755).", "r²SCAN relaxation and single point of a guest at one site, in the DFT code, 5 runs (108 atoms): 4,023 to 6,242 s each on 16 vCPUs (AMD EPYC, AMD EPYC 9755, Intel Xeon).", "PBEsol search for the perfect crystal's volume, in the DFT code (1 atoms): 5 s on 8 vCPUs (AMD EPYC).", "PBEsol single points on r²SCAN's structures, in the DFT code, 4 runs (108 atoms): 434 to 1,743 s each on 16 vCPUs (AMD EPYC, AMD EPYC 9755, Intel Xeon).", "RPBE search for the perfect crystal's volume, in the DFT code (1 atoms): 5 s on 8 vCPUs (AMD EPYC).", "RPBE single points on r²SCAN's structures, in the DFT code, 2 runs (108 atoms): 4,234 to 5,108 s each on 16 vCPUs (Intel Xeon).", "RPBE single points on r²SCAN's structures, in the DFT code, 2 runs (108 atoms): 36 to 54 s each on one H100."]}